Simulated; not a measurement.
{"material": "Pm-3m BaZrO₃(100) on Fm-3m SrTe(100)", "family": "junctions of semiconductors and insulators", "design": {"substrate": "SrTe", "film": "BaZrO3", "fit": 1}, "method": "One abrupt interface between two stoichiometric slabs in vacuum, at 0 K, with the film strained to the substrate. Indices are on the axes of each space group's standard setting. Each crystal was relaxed beforehand in r²SCAN+rVV10 in VASP. The learned potential PET-MAD ranked its faces and endings, and with D3 chose the arrangement, and but for magnetic metals and some other magnets set the film's thinning and inner displacements and each slab's far face, which DFT holds as they are. r²SCAN+rVV10 in our DFT code (PAW, 480 eV, dipole correction) relaxed up to 6 Å on each side of the interface, and the same atoms of each slab alone, for up to three pairs of endings. The values are those of the pair with the highest work of separation less the cost of its two cuts, which is the potential's less what the bare slabs gain in DFT. Band edges are those of the unstrained bulk crystals in HSE06, plus any spin–orbit shift from r²SCAN in VASP, lined up by the atoms' potentials in each slab's middle, and followed to the interface along any field there.", "check_against_measurements": {"summary": "The valence offsets were compared with published measurements on 103 pairs, whatever face was measured, and the conduction offsets on 40, many of them derived from measured gaps. They were 0.91 and 0.93 eV off (root mean square). Half of the valence offsets were within 0.38 eV, but 19 missed by over 1 eV, and the worst by 3.9 eV. Sorted afterwards, those with a face that is said to be made neutral by a partly filled plane, or with a warning of a field, did no better than predicting no change, and those with a gap of over 6 eV were about 1.2 eV off. The work and the dipole are unchecked. About a fifth of the library was added after this comparison: most of its magnets, ordered alloys and semimetals, every crystal of over 24 atoms, and those with Pr, Nd or a noble gas.", "properties": {"valence offset": {"bar": "missed, with a mean error in a change of 0.92 eV, against a bar of 0.35 and 1.76 for predicting no change", "least_change_taken_as_resolved": "0.95 eV"}, "conduction offset": {"bar": "missed, with a mean error in a change of 0.70 eV, against a bar of 0.35 and 1.42 for predicting no change", "least_change_taken_as_resolved": "0.95 eV"}}}, "known_limit": "Our DFT code often warns that a k-mesh, which is shifted off Γ, lacks the crystal's symmetry. For 107 bulk crystals with that warning, the HSE06 gaps were within 0.1 eV of VASP's. Its effect on the slabs is untested.", "warnings": ["Nothing tests how far the two crystals would react in time, or whether this interface could be grown. Other faces, endings or oxygen contents can give very different values."], "substrate": {"formula": "SrTe", "space_group": "Fm-3m", "lattice_lengths_A": [6.679, 6.679, 6.679], "face": "(100)", "cells_in_the_ending": 1, "outer_planes_before_relaxing": "SrTe, SrTe at 3.3 Å", "on_the_relaxed_bare_face": "each element's outermost atom lies at a depth of 0.0 Å for Te and 0.1 Å for Sr", "hse06_gap_eV": 2.2, "r2scan_rvv10_gap_without_spin_orbit_coupling_eV": 2.1, "spin_orbit_coupling_included": true, "bare_ionisation_energy_eV": 4.62, "bare_electron_affinity_eV": 2.42}, "film": {"formula": "BaZrO3", "space_group": "Pm-3m", "lattice_lengths_A": [4.195, 4.195, 4.195], "face": "(100)", "cells_in_the_ending": 1, "outer_planes_before_relaxing": "ZrO₂, BaO at 2.1 Å", "on_the_relaxed_bare_face": "each element's outermost atom lies at a depth of 0.0 Å for O, 0.0 Å for Zr and 1.9 Å for Ba", "note": "The lattice lengths are the unstrained crystal's, and the bare levels the strained film's.", "hse06_gap_eV": 4.68, "r2scan_rvv10_gap_without_spin_orbit_coupling_eV": 3.74, "spin_orbit_coupling_included": true, "bare_ionisation_energy_eV": 6.51, "bare_electron_affinity_eV": 1.83}, "fit": "5 cells of BaZrO₃(100) on 4 of SrTe(100), with [02-1] along [011], in 89.2 Å² and 173 atoms; the film is strained by +0.7% and +0.7% in the plane and −0.1% along its normal", "values": {"valence_offset_eV": -2.85, "conduction_offset_eV": -0.37, "work_of_separation_J_per_m2": 0.63, "shortest_distance_across_A": 2.65, "interface_dipole_eV": -0.96, "alignment": "staggered (type II), with the lower conduction edge in BaZrO₃ and the higher valence edge in SrTe"}, "standard_errors": {}, "definitions": {"valence_offset_eV": "The film's valence edge less the substrate's.", "conduction_offset_eV": "The film's conduction edge less the substrate's.", "work_of_separation_J_per_m2": "The energy to part the interface into two relaxed slabs, with the film still strained.", "shortest_distance_across_A": "The shortest distance between an atom of the substrate and one of the film.", "interface_dipole_eV": "How far joining raises the film's levels against the substrate's, from where a common vacuum level puts them."}, "search": ["the learned potential PET-MAD, with D3's dispersion, relaxed 32 placings of 2 pairs of endings, and has a work of separation of 0.69 J/m² for this one", "SrTe ends, before relaxing and in one cell of its face, in SrTe, SrTe at 3.3 Å", "BaZrO₃ ends, before relaxing and in one cell of its face, in ZrO₂, BaO at 2.1 Å"], "other_endings": ["in the same DFT with BaZrO₃ ending in BaO, ZrO₂ at 2.1 Å, which ranks 0.21 J/m² behind: valence offset −1.67 eV, conduction offset +0.81 eV, dipole −1.37 eV and work of separation 0.42 J/m², with a bare ionisation energy of 4.92 eV for BaZrO₃ and O–Sr nearest across (its joined cell's furthest atom, of Sr, moved 0.46 Å)"], "bonding": "shortest distance across 2.65 Å (O–Sr, the film's atom first); contacts within 1.17 times their covalent radii and 0.7 Å of both atoms' shortest: O–Sr 6.7 per nm² at 2.65–2.79 Å, Zr–Te 4.5 per nm² at 3.24–3.25 Å, Zr–Sr 1.1 per nm² at 3.63 Å", "structure": {"cell_A": [[9.446, 0.0, 0.0], [0.0, 9.446, 0.0], [0.0, 0.0, 51.84]], "symbols": "Sr Te Sr Te Sr Te Sr Te Sr Te Sr Te Sr Te Sr Te Sr Te Sr Te Sr Te Sr Te Sr Te Sr Te Sr Te Sr Te Sr Te Sr Te Sr Te Sr Te Sr Te Sr Te Sr Te Sr Te Ba O Zr O O Ba O Zr O O Ba O Zr O O Ba O Zr O O Ba O Zr O O Ba O Zr O O Ba O Zr O O Ba O Zr O O Ba O Zr O O Ba O Zr O O Ba O Zr O O Ba O Zr O O Ba O Zr O O Ba O Zr O O Ba O Zr O O Ba O Zr O O Ba O Zr O O Ba O Zr O O Ba O Zr O O Ba O Zr O O Ba O Zr O O Ba O Zr O O Ba O Zr O O Ba O Zr O O Ba O Zr O O", "substrate_atoms": 48, "positions_from_the_learned_potential_A": [[2.37, 2.36, 6.8], [0.0, 0.0, 6.68], [0.01, 0.0, 10.02], [2.36, 2.37, 10.06], [2.36, 2.36, 13.37], [0.0, 0.0, 13.37], [0.0, 0.0, 16.71], [2.36, 2.36, 16.71], [2.32, 2.42, 20.07], [9.44, 9.44, 20.03], [9.44, 9.43, 23.39], [2.43, 2.44, 23.4], [2.37, 7.09, 6.8], [0.0, 4.73, 6.68], [0.01, 4.73, 10.02], [2.36, 7.09, 10.06], [2.36, 7.08, 13.37], [0.0, 4.72, 13.37], [0.0, 4.72, 16.71], [2.36, 7.08, 16.71], [2.29, 7.04, 20.07], [9.44, 4.72, 20.02], [9.44, 4.71, 24.52], [2.28, 7.15, 23.4], [7.09, 2.36, 6.8], [4.73, 0.0, 6.68], [4.73, 0.0, 10.02], [7.09, 2.37, 10.06], [7.08, 2.36, 13.37], [4.72, 0.0, 13.37], [4.72, 0.0, 16.71], [7.08, 2.36, 16.71], [7.15, 2.39, 20.07], [4.72, 9.44, 19.92], [4.71, 9.44, 23.0], [7.16, 2.27, 23.39], [7.09, 7.09, 6.8], [4.73, 4.73, 6.68], [4.73, 4.73, 10.02], [7.09, 7.09, 10.06], [7.08, 7.08, 13.37], [4.72, 4.72, 13.37], [4.72, 4.72, 16.71], [7.08, 7.08, 16.71], [7.12, 7.01, 20.07], [4.72, 4.72, 20.03], [4.72, 4.71, 23.39], [7.0, 6.99, 23.4], [1.9, 0.93, 45.0], [0.93, 7.53, 45.16], [0.94, 7.54, 43.13], [2.83, 8.48, 43.1], [9.44, 9.42, 43.1], [1.89, 0.93, 40.96], [0.94, 7.54, 40.98], [0.94, 7.54, 38.9], [2.83, 8.48, 38.9], [9.44, 9.43, 38.9], [1.89, 0.93, 36.81], [0.94, 7.54, 36.81], [0.94, 7.54, 34.71], [2.83, 8.48, 34.71], [9.44, 9.43, 34.71], [1.89, 0.93, 32.62], [0.94, 7.54, 32.62], [0.94, 7.54, 30.54], [2.83, 8.47, 30.53], [9.44, 9.43, 30.55], [1.86, 0.95, 28.42], [0.87, 7.6, 28.4], [1.03, 7.56, 26.38], [2.85, 8.49, 26.64], [0.0, 9.42, 26.01], [3.79, 6.6, 45.0], [2.82, 3.75, 45.16], [2.83, 3.76, 43.13], [4.72, 4.7, 43.1], [1.88, 5.65, 43.1], [3.78, 6.6, 40.96], [2.83, 3.76, 40.98], [2.83, 3.76, 38.9], [4.72, 4.71, 38.9], [1.89, 5.65, 38.9], [3.78, 6.6, 36.81], [2.83, 3.76, 36.81], [2.83, 3.76, 34.71], [4.72, 4.71, 34.71], [1.89, 5.65, 34.71], [3.78, 6.6, 32.62], [2.83, 3.76, 32.62], [2.83, 3.76, 30.54], [4.72, 4.7, 30.55], [1.88, 5.65, 30.51], [3.76, 6.57, 28.42], [2.9, 3.83, 28.4], [2.84, 3.68, 26.38], [4.72, 4.71, 26.01], [1.79, 5.57, 26.37], [7.56, 8.49, 45.0], [6.6, 5.64, 45.16], [6.61, 5.65, 43.13], [8.5, 6.59, 43.1], [5.66, 7.54, 43.1], [7.56, 8.48, 40.96], [6.61, 5.65, 40.98], [6.61, 5.65, 38.9], [8.5, 6.6, 38.9], [5.67, 7.54, 38.9], [7.55, 8.48, 36.81], [6.61, 5.65, 36.81], [6.61, 5.65, 34.71], [8.5, 6.6, 34.71], [5.67, 7.54, 34.71], [7.55, 8.48, 32.62], [6.61, 5.65, 32.62], [6.61, 5.65, 30.54], [8.49, 6.59, 30.5], [5.67, 7.53, 30.53], [7.58, 8.47, 28.42], [6.54, 5.57, 28.4], [6.6, 5.74, 26.38], [8.57, 6.5, 26.37], [5.65, 7.55, 26.65], [0.01, 4.71, 45.0], [8.49, 1.86, 45.16], [8.5, 1.87, 43.13], [0.94, 2.81, 43.1], [7.55, 3.76, 43.1], [0.0, 4.71, 40.96], [8.5, 1.87, 40.98], [8.5, 1.87, 38.9], [0.94, 2.82, 38.9], [7.55, 3.76, 38.9], [9.44, 4.71, 36.81], [8.5, 1.87, 36.81], [8.5, 1.87, 34.71], [0.94, 2.82, 34.71], [7.55, 3.76, 34.71], [9.44, 4.71, 32.62], [8.5, 1.87, 32.62], [8.5, 1.87, 30.54], [0.95, 2.81, 30.5], [7.56, 3.75, 30.51], [9.45, 4.71, 28.39], [8.57, 1.8, 28.4], [8.41, 1.87, 26.38], [0.87, 2.9, 26.38], [7.64, 3.83, 26.38], [5.67, 2.82, 45.0], [4.71, 9.42, 45.16], [4.72, 9.43, 43.13], [6.61, 0.92, 43.1], [3.77, 1.87, 43.1], [5.67, 2.82, 40.96], [4.72, 9.43, 40.98], [4.72, 9.43, 38.9], [6.61, 0.93, 38.9], [3.78, 1.87, 38.9], [5.67, 2.82, 36.81], [4.72, 9.43, 36.81], [4.72, 9.43, 34.71], [6.61, 0.93, 34.71], [3.78, 1.87, 34.71], [5.67, 2.82, 32.62], [4.72, 9.43, 32.62], [4.72, 9.43, 30.59], [6.61, 0.93, 30.53], [3.77, 1.87, 30.53], [5.68, 2.85, 28.42], [4.72, 9.43, 28.54], [4.72, 9.43, 26.63], [6.59, 0.91, 26.65], [3.79, 1.85, 26.65]], "relaxed_positions_A": [[2.37, 2.36, 6.8], [0.0, 0.0, 6.68], [0.01, 0.0, 10.02], [2.36, 2.37, 10.06], [2.36, 2.36, 13.37], [0.0, 0.0, 13.37], [0.0, 0.0, 16.71], [2.36, 2.36, 16.71], [2.32, 2.42, 20.05], [9.44, 9.44, 20.05], [9.44, 9.43, 23.38], [2.43, 2.43, 23.42], [2.37, 7.09, 6.8], [0.0, 4.73, 6.68], [0.01, 4.73, 10.02], [2.36, 7.09, 10.06], [2.36, 7.08, 13.37], [0.0, 4.72, 13.37], [0.0, 4.72, 16.71], [2.36, 7.08, 16.71], [2.3, 7.04, 20.05], [9.44, 4.72, 20.06], [9.44, 4.71, 24.49], [2.28, 7.15, 23.42], [7.09, 2.36, 6.8], [4.73, 0.0, 6.68], [4.73, 0.0, 10.02], [7.09, 2.37, 10.06], [7.08, 2.36, 13.37], [4.72, 0.0, 13.37], [4.72, 0.0, 16.71], [7.08, 2.36, 16.71], [7.15, 2.4, 20.05], [4.72, 9.44, 19.93], [4.72, 9.44, 23.0], [7.16, 2.28, 23.42], [7.09, 7.09, 6.8], [4.73, 4.73, 6.68], [4.73, 4.73, 10.02], [7.09, 7.09, 10.06], [7.08, 7.08, 13.37], [4.72, 4.72, 13.37], [4.72, 4.72, 16.71], [7.08, 7.08, 16.71], [7.12, 7.02, 20.05], [4.72, 4.72, 20.06], [4.72, 4.71, 23.39], [7.0, 7.0, 23.43], [1.9, 0.93, 45.01], [0.93, 7.53, 45.18], [0.94, 7.54, 43.15], [2.83, 8.48, 43.12], [9.44, 9.43, 43.12], [1.89, 0.93, 40.97], [0.94, 7.54, 41.0], [0.94, 7.54, 38.92], [2.83, 8.48, 38.92], [9.44, 9.43, 38.92], [1.89, 0.93, 36.82], [0.94, 7.54, 36.82], [0.94, 7.54, 34.73], [2.83, 8.48, 34.73], [9.44, 9.43, 34.73], [1.89, 0.93, 32.63], [0.94, 7.54, 32.63], [0.94, 7.54, 30.55], [2.83, 8.47, 30.56], [9.44, 9.43, 30.58], [1.86, 0.94, 28.42], [0.87, 7.61, 28.42], [1.03, 7.55, 26.39], [2.85, 8.5, 26.68], [-0.0, 9.43, 26.03], [3.78, 6.6, 45.01], [2.82, 3.75, 45.18], [2.83, 3.76, 43.15], [4.72, 4.7, 43.12], [1.88, 5.65, 43.12], [3.78, 6.6, 40.97], [2.83, 3.76, 41.0], [2.83, 3.76, 38.92], [4.72, 4.71, 38.92], [1.89, 5.65, 38.92], [3.78, 6.6, 36.82], [2.83, 3.76, 36.82], [2.83, 3.76, 34.73], [4.72, 4.71, 34.73], [1.89, 5.65, 34.73], [3.78, 6.6, 32.63], [2.83, 3.76, 32.63], [2.83, 3.76, 30.55], [4.72, 4.7, 30.59], [1.88, 5.66, 30.54], [3.76, 6.57, 28.42], [2.9, 3.83, 28.42], [2.84, 3.68, 26.39], [4.72, 4.71, 26.03], [1.8, 5.58, 26.4], [7.56, 8.49, 45.01], [6.6, 5.64, 45.18], [6.61, 5.65, 43.15], [8.5, 6.59, 43.12], [5.66, 7.54, 43.12], [7.56, 8.48, 40.97], [6.61, 5.65, 41.0], [6.61, 5.65, 38.92], [8.5, 6.6, 38.92], [5.66, 7.54, 38.92], [7.55, 8.48, 36.82], [6.61, 5.65, 36.82], [6.61, 5.65, 34.73], [8.5, 6.6, 34.73], [5.66, 7.54, 34.73], [7.55, 8.48, 32.63], [6.61, 5.65, 32.63], [6.61, 5.65, 30.55], [8.49, 6.59, 30.54], [5.67, 7.53, 30.56], [7.59, 8.47, 28.42], [6.54, 5.58, 28.42], [6.6, 5.74, 26.39], [8.57, 6.51, 26.41], [5.65, 7.56, 26.68], [0.01, 4.71, 45.01], [8.49, 1.86, 45.18], [8.5, 1.87, 43.15], [0.94, 2.81, 43.12], [7.55, 3.76, 43.12], [0.0, 4.71, 40.97], [8.5, 1.87, 41.0], [8.5, 1.87, 38.92], [0.94, 2.82, 38.92], [7.55, 3.76, 38.92], [9.44, 4.71, 36.82], [8.5, 1.87, 36.82], [8.5, 1.87, 34.73], [0.94, 2.82, 34.73], [7.55, 3.76, 34.73], [9.44, 4.71, 32.63], [8.5, 1.87, 32.63], [8.5, 1.87, 30.55], [0.95, 2.82, 30.54], [7.56, 3.75, 30.54], [9.44, 4.71, 28.39], [8.57, 1.8, 28.42], [8.41, 1.87, 26.39], [0.87, 2.9, 26.41], [7.64, 3.83, 26.41], [5.67, 2.82, 45.01], [4.71, 9.42, 45.18], [4.72, 9.43, 43.15], [6.61, 0.92, 43.12], [3.77, 1.87, 43.12], [5.67, 2.82, 40.97], [4.72, 9.43, 41.0], [4.72, 9.43, 38.92], [6.61, 0.93, 38.92], [3.78, 1.87, 38.92], [5.66, 2.82, 36.82], [4.72, 9.43, 36.82], [4.72, 9.43, 34.73], [6.61, 0.93, 34.73], [3.78, 1.87, 34.73], [5.66, 2.82, 32.63], [4.72, 9.43, 32.63], [4.72, 9.43, 30.6], [6.61, 0.93, 30.56], [3.77, 1.88, 30.56], [5.68, 2.85, 28.42], [4.72, 9.43, 28.56], [4.72, 9.43, 26.63], [6.59, 0.91, 26.68], [3.79, 1.85, 26.68]], "largest_force_eV_per_A": 0.032}, "run_times": ["structure search with the learned potential PET-MAD and D3 (173 atoms): 393 s on 16 vCPUs (AMD EPYC).", "r²SCAN+rVV10 potentials and edges of a bulk crystal in our DFT code, 2 runs (2 to 5 atoms): 5 to 7 s each on 16 vCPUs (AMD EPYC).", "HSE06 band edges of a bulk crystal in our DFT code, 2 runs (2 to 5 atoms): 5 to 7 s each on 16 vCPUs (AMD EPYC).", "r²SCAN+rVV10 relaxation of a slab in our DFT code, 5 runs (48 to 173 atoms): 25 to 603 s each on 16 vCPUs (AMD EPYC, Intel Xeon).", "r²SCAN+rVV10 single point of a slab in our DFT code, 5 runs (48 to 173 atoms): 14 to 134 s each on 16 vCPUs (AMD EPYC)."]}